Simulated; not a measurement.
{"formula": "MgZn3(CO3)4", "space_group": "R-3", "property": "elastic stiffness", "method": {"name": "r²SCAN, from the stresses under strains of about 1% with the atoms relaxed, at 0 K", "program": "dft", "known_error": "In our tests of r²SCAN on semiconductors and insulators without moments, the bulk modulus was typically 6% from the measured one (167 crystals), and the shear modulus 4%, mostly too high (57)."}, "notes": ["The constants are the independent ones, in Voigt's notation, with x along a and y in the plane of a and b.", "The first three moduli are a polycrystal's, as Hill's means of Reuss's and Voigt's bounds, and they give the sound speeds and the Debye temperature. The hydrostatic bulk modulus is a single crystal's, in the limit of zero pressure. The minimum conductivity is Cahill's estimate of what vibrations alone would carry in the same solid fully disordered, at high temperature, and isn't the crystal's.", "An elastically stable crystal can still have unstable vibrations.", "The remaining notes are on the crystal's structure and ground state.", "The gap in r²SCAN is typically 20 to 30% too narrow, by our tests."], "structure": {"cell": {"a": 4.647, "c": 29.899}, "sites": [["Mg", "3a", 0, 0, 0], ["Zn", "3b", 0, 0, 0.5], ["Zn", "6c", 0, 0, 0.2502], ["C", "6c", 0, 0, 0.125], ["C", "6c", 0, 0, 0.375], ["O", "18f", 0.0003, 0.2767, 0.875], ["O", "18f", 0.0041, 0.7256, 0.6251]], "relaxed_in": "r²SCAN", "starting_structure": "a guess, made by putting other elements into another crystal's structure, and relaxing or resizing it with learned potentials"}, "values": {"bulk_modulus_GPa": 131, "shear_modulus_GPa": 61.2, "young_modulus_GPa": 159, "poisson_ratio": 0.3, "elastically_stable": true, "elastic_constants_GPa": {"C11": 267, "C12": 108, "C13": 77.4, "C33": 164, "C44": 48.0, "C14": -11.0, "C15": 2.3}, "density_g_per_cm3": 4.1, "hydrostatic_bulk_modulus_GPa": 126, "bulk_modulus_bounds_GPa": [126, 136], "shear_modulus_bounds_GPa": [58.3, 64.0], "universal_anisotropy_index": 0.57, "bulk_over_shear_modulus": 2.14, "young_moduli_along_x_y_z_GPa": [203, 203, 132], "linear_compressibilities_along_x_y_z_per_TPa": [1.75, 1.75, 4.46], "longitudinal_sound_speed_km_per_s": 7.19, "transverse_sound_speed_km_per_s": 3.86, "mean_sound_speed_km_per_s": 4.31, "debye_temperature_K": 610, "minimum_lattice_thermal_conductivity_W_per_m_K": 1.9}, "ground_state": {"method": "r²SCAN", "program": "dft", "energy_above_hull_meV_per_atom": 0, "magnetic_order": "none"}, "run_times": {"this_property": ["r²SCAN relaxation in a fixed cell for the elastic constants, 4 runs (20 atoms, 100 k-points): from 10 s (4 steps) to 19 s (5 steps) on 16 vCPUs (AMD EPYC), summing to 63 s."]}}